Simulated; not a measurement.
{"material": "amorphous As₅₈Se₄₂", "family": "chalcogenide glasses", "design": {"Ge": 0, "As": 58, "Sb": 0, "Si": 0, "Ga": 0, "chalcogens": {"Se": 100}}, "nominal_atomic_percent": {"As": 58, "Se": 42.0}, "method": "One small cell of this glass, which a learned potential quenched from the melt. r²SCAN-D3 in the DFT code relaxed the atoms without spin, in a cell whose volume the potential had set, and HSE06 was run on the result. A gap lies between a cell's highest filled and lowest empty levels at Γ. The gap without tail states leaves about four orbitals per hundred atoms out of each band. The formation energy is from the elements' crystals, with no correction. The quench is many orders of magnitude faster than any real melt's, and the glass has no hydrogen or pores, so a deposited film may be denser or lighter. This composition may crystallise or unmix when it is really melted. In tests r²SCAN-D3 lowered the potential's resting cells by 20 to 75 meV/atom, so the potential's structures are approximate.", "check_against_measurements": "None of these values has been checked against measurements.", "atoms_in_the_cell": {"As": 46, "Se": 33}, "shows_crystalline_order": false, "formation_energy_ev_per_atom": 0.024, "r2scan_gap_ev": 0.204, "r2scan_gap_without_tail_states_ev": 1.401, "hse06_gap_ev": 0.468, "hse06_gap_without_tail_states_ev": 1.828, "relaxation": {"converged": true, "steps": 23, "energy_change_ev": -1.679, "largest_force_left_ev_per_angstrom": 0.054}, "structure_from_the_learned_potential": {"cubic_cell_side_angstrom": 13.262, "positions_angstrom": {"As": [[8.815, 5.862, 2.906], [0.871, 12.236, 5.437], [3.552, 12.085, 2.549], [7.579, 8.208, 8.414], [3.353, 7.895, 8.208], [1.191, 7.003, 5.721], [11.284, 2.648, 10.983], [2.996, 2.164, 11.245], [4.57, 0.296, 4.27], [10.286, 12.311, 3.195], [4.393, 2.502, 3.142], [12.676, 8.676, 6.167], [1.382, 13.136, 8.816], [2.776, 0.502, 5.959], [4.751, 10.231, 12.423], [7.137, 11.585, 5.052], [10.736, 7.122, 6.182], [10.986, 6.321, 8.535], [13.235, 7.399, 2.676], [12.4, 0.759, 0.624], [6.55, 1.356, 10.489], [8.862, 12.973, 7.999], [4.995, 1.286, 8.462], [1.26, 12.921, 3.055], [8.402, 2.001, 8.98], [7.754, 6.036, 6.907], [5.73, 12.514, 12.872], [5.71, 9.007, 2.21], [1.624, 2.607, 5.263], [6.731, 2.609, 7.219], [8.585, 10.93, 1.896], [1.928, 8.788, 1.818], [9.205, 12.854, 11.967], [2.331, 9.496, 9.93], [12.244, 0.432, 8.352], [3.853, 7.322, 2.476], [3.852, 6.522, 0.118], [11.599, 0.218, 11.579], [6.971, 9.227, 11.834], [1.656, 4.269, 11.636], [8.023, 3.374, 0.008], [10.716, 5.282, 1.223], [9.207, 4.421, 4.86], [7.391, 8.083, 3.985], [6.862, 4.708, 1.85], [1.501, 6.19, 8.08]], "Se": [[3.762, 0.231, 0.606], [3.293, 2.909, 8.97], [0.708, 10.832, 8.739], [9.146, 11.571, 9.936], [6.98, 12.701, 1.668], [1.928, 7.889, 12.865], [6.014, 6.776, 5.4], [9.779, 8.208, 9.396], [9.868, 10.847, 13.132], [11.512, 5.053, 5.281], [13.056, 7.483, 9.135], [1.388, 0.339, 11.179], [2.645, 4.498, 0.562], [6.792, 2.903, 3.409], [4.289, 10.907, 10.142], [10.366, 1.055, 1.863], [6.682, 12.094, 7.408], [7.043, 7.852, 0.56], [6.356, 7.407, 10.34], [11.602, 7.498, 0.891], [8.727, 0.106, 4.671], [2.782, 8.782, 6.067], [12.391, 0.577, 5.926], [12.292, 9.282, 3.869], [9.293, 5.277, 12.549], [6.197, 4.732, 8.182], [6.21, 3.459, 11.643], [12.493, 2.772, 8.897], [1.211, 2.078, 2.912], [13.251, 11.853, 1.289], [12.85, 3.547, 12.619], [8.598, 9.687, 5.418], [3.693, 3.834, 5.015]]}}, "structure_relaxed_by_dft": {"cubic_cell_side_angstrom": 13.262, "positions_angstrom": {"As": [[8.797, 5.592, 2.999], [1.085, 12.177, 5.377], [3.618, 12.055, 2.48], [7.189, 8.436, 8.327], [2.793, 7.579, 9.496], [1.347, 6.554, 6.492], [11.237, 2.609, 10.777], [3.037, 2.123, 11.279], [4.61, 0.237, 4.226], [10.249, 12.443, 3.107], [4.364, 2.396, 2.971], [12.943, 8.346, 6.351], [1.471, 13.257, 8.762], [2.826, 0.601, 5.911], [4.83, 10.072, 12.496], [7.221, 11.598, 5.056], [10.864, 7.083, 6.024], [10.487, 6.545, 8.476], [0.259, 7.151, 2.592], [12.385, 0.929, 0.496], [6.723, 1.722, 10.547], [8.868, 13.232, 8.057], [5.068, 1.496, 8.619], [1.292, 12.842, 2.946], [8.383, 2.312, 8.794], [7.575, 6.334, 6.918], [5.742, 12.378, 12.716], [5.751, 8.845, 2.071], [1.591, 2.629, 5.166], [6.593, 2.791, 7.086], [8.702, 10.916, 1.79], [1.94, 8.658, 1.497], [9.252, 13.094, 12.082], [1.921, 9.81, 10.387], [12.306, 0.318, 8.297], [3.818, 7.271, 2.457], [3.942, 6.154, 0.231], [11.636, 0.213, 11.479], [7.035, 9.131, 11.791], [1.739, 4.188, 11.831], [7.978, 3.582, 13.211], [10.771, 5.307, 1.423], [9.263, 4.049, 4.779], [7.701, 8.144, 3.675], [6.781, 4.736, 1.83], [0.895, 6.017, 8.922]], "Se": [[3.852, 0.187, 0.523], [3.287, 3.067, 9.096], [1.171, 10.876, 8.359], [8.588, 11.899, 10.051], [6.991, 12.583, 1.534], [2.154, 7.567, 12.612], [6.158, 6.984, 5.076], [9.536, 8.726, 8.862], [9.962, 10.976, 12.996], [11.484, 4.963, 5.044], [12.401, 7.485, 9.613], [1.411, 0.283, 11.123], [2.422, 4.356, 0.867], [6.724, 2.693, 3.091], [4.178, 10.676, 10.253], [10.265, 1.146, 1.687], [6.712, 12.443, 7.288], [7.164, 7.701, 0.489], [6.417, 7.324, 10.34], [11.581, 7.569, 1.21], [8.645, 0.235, 4.575], [3.206, 7.953, 7.138], [12.426, 0.314, 5.85], [0.109, 9.05, 4.084], [9.513, 5.356, 12.606], [5.938, 4.953, 7.965], [6.351, 3.922, 11.478], [12.406, 2.703, 8.659], [1.021, 1.957, 2.864], [13.106, 11.968, 1.234], [12.656, 3.876, 12.328], [8.811, 9.88, 5.352], [3.648, 3.788, 4.828]]}}, "run_times": ["a learned potential's quench at 0.5 K/ps in LAMMPS, 4 melts to a run, 4 runs (400 atoms): 6,611 to 7,627 s each on 4 vCPUs (AMD EPYC).", "a learned potential's quench of 6 small cells in LAMMPS (79 atoms): 318 s on 4 vCPUs (AMD EPYC).", "r²SCAN-D3 relaxation, 6 runs (79 to 80 atoms): 133 to 863 s each on 16 vCPUs (AMD EPYC, Intel Xeon).", "r²SCAN-D3 single point, 6 runs (79 to 80 atoms): 10 to 23 s each on 16 vCPUs (AMD EPYC, Intel Xeon).", "HSE06 single point, 6 runs (79 to 80 atoms): 29 to 68 s each on 16 vCPUs (AMD EPYC, Intel Xeon)."]}